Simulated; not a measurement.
{"property": "cleavage with guests", "host": "Cu", "host_structure": "fcc", "plane": "(1 1 1)", "guest": "Hf on Cu sites", "coverage": "4.52 per nm², which is 1 in 4 of the plane's own cells", "series": ["The cleavage of fcc Cu on (1 1 1), with guests on Cu sites, 1 in 4 cells", "The cleavage of fcc Cu on (1 1 1), with Hf on Cu sites"], "definition": "The guests lie in an ordered sheet at the cut. The work of separation is the energy to part the crystal at a cut, per unit area, and so is the sum of the two new faces' energies. The rigid one moves the two sides apart with no atom relaxed, and the traction is its slope with the opening. The relaxed work's change for each guest is the guest's energy on the new face less that in the crystal, which is the segregation energy in Rice and Wang's theory of embrittlement. A negative one weakens the crystal. The number of guests is fixed, as in a fast fracture, and every cell is neutral. The relaxed work takes them from their lowest form in the crystal to their lowest on a face, and the rigid one parts the crystal as it has relaxed around them. The rigid values are those of one cut. The cut one layer further along, or one that leaves the guests on the other half, can be weaker. Other defects of the same atoms in the crystal, such as an interstitial guest beside a vacancy, weren't searched, and may be lower. The z axis is the plane's normal, so a slab's upper face is (1 1 1).", "method": "r²SCAN in VASP 6.6.1 (a patched build), on 28 sites that are 14.4 Å thick, in a cell of 5.05 × 5.05 Å at 60°, with about 12.5 Å of vacuum once they're apart. The learned potential PET-MAD ranked the plane's cuts, of which r²SCAN's lowest was taken, and searched the clean faces for a reconstruction in this cell. It then relaxed the guest from the faces' outermost Cu sites, and from each sort of Cu site in the crystal, in 22 relaxations. r²SCAN relaxed the lowest forms, and every value and structure here is DFT's. In the crystal the plane's lattice and the cell's lean were held, and its height relaxed on the coarser mesh, so the traction at no opening isn't quite zero. Moments were tried with the guest in the crystal and on a face. Proposed forms in which a layer peels off, or a whole dense plane of a clean face slides onto other sites, were left out, since in a metastable crystal they begin another phase. The slab's middle, with 4 of its atoms, was held as in the crystal. The rest was relaxed on 36 k-points, and the energy is on 108 k-points, with Methfessel–Paxton smearing of 0.3 eV and, where its faces differ, a dipole correction. A relaxation had that only if the slab has a gap and its two vacuum levels differ by over 1 eV. The closed cell has the same points in the plane, and its cut was opened by lengthening its third vector, with fewer points along that as it opens, which can move the curve's tail by up to 3% of the work. All values are from plane waves to 600 eV and the PAW datasets Cu_GW and Hf_sv_GW. Stresses were corrected for the basis's Pulay stress. The clean cells were run without spin. PBEsol, RPBE and r²SCAN+rVV10 repeated the key energies, and the traction at r²SCAN's peak, as single points on its structures, strained to their own lattices, but for r²SCAN+rVV10, which is on r²SCAN's. The other functionals had the starting moments of r²SCAN's magnetic states, and tried no others. Bader's charges are from critic2. Neighbours are listed out to 3.08 Å, or to 1.22 times the nearest one's distance if that is more, and gaps are those on the k-mesh. There is no spin–orbit coupling, zero-point motion or temperature.", "known_errors": "On the cases calculated so far, the main method missed its check against published measurements, most of them taken from abstracts or at second hand: against solutes' measured enthalpies of segregation to elements' surfaces, the sign was right in 63 of 69. The size was off by 85% (0.33 eV) at the median of 30, and typically 1.7 times the measured one, and the order was right in 87% of the pairs whose measurements differ by over 30%. In a few tests, a finer k-mesh, a thicker slab or single points in a second code, our DFT code, moved a guest's change in the relaxed work by about 0.01 eV, or under 1% of its cell's work. A harder search of 9 random cases moved none by over 0.01 eV. Those forms are included, but a face, or a guest on a site, may have a lower one too. The changes in the rigid work and the traction depend far more on the guest's form, and on how it lies to the cut: with N in AlN, two equally low forms give the first as 0.0 and −1.0 eV. ", "change_in_the_relaxed_work_eV_per_guest": {"r2SCAN": -0.51, "PBEsol": -0.47, "RPBE": -0.12, "r2SCAN+rVV10": -0.52}, "agreement_on_that_change": "The methods agree on the sign. They span 0.4 eV, or 99% of their mean size.", "change_in_the_relaxed_work_percent": {"r2SCAN": -11.7, "PBEsol": -10.4, "RPBE": -3.7, "r2SCAN+rVV10": -10.1}, "change_in_the_rigid_work_eV_per_guest": {"r2SCAN": -0.27, "PBEsol": -0.26, "RPBE": -0.03, "r2SCAN+rVV10": -0.27}, "change_in_the_peak_traction_percent": {"r2SCAN": -6.7, "PBEsol": -6.6, "RPBE": -2.5, "r2SCAN+rVV10": -6.1}, "agreement_on_the_traction's_change": "The methods agree on the sign. They span 4.2 percentage points, or 77% of their mean size.", "relaxed_work_of_separation_J_per_m2": {"with_guests": {"r2SCAN": 2.77, "PBEsol": 2.95, "RPBE": 2.14, "r2SCAN+rVV10": 3.35}, "clean": {"r2SCAN": 3.14, "PBEsol": 3.29, "RPBE": 2.22, "r2SCAN+rVV10": 3.72}}, "peak_traction_GPa": {"with_guests": {"r2SCAN": 20.8, "PBEsol": 22.1, "RPBE": 16.9, "r2SCAN+rVV10": 22.6}, "clean": {"r2SCAN": 22.2, "PBEsol": 23.7, "RPBE": 17.3, "r2SCAN+rVV10": 24.0}}, "cut": {"bonds_broken_in_the_cell": "12 Cu–Cu of 2.53 Å", "outermost_atoms": "4 Cu on both faces", "gap_between_its_atomic_planes_ang": 2.06}, "perfect_crystal_r2SCAN": {"space_group": "Fm-3m (225)", "conventional_cell_to_which_the_indices_refer": {"a_ang": 3.573}, "atoms": [{"element": "Cu", "neighbours_ang": "12 Cu at 2.527", "bader_charge_e": 0.0}]}, "guest_in_the_crystal_r2SCAN": {"distance_from_the_cut's_middle_ang": 1.11, "neighbours_ang": "6 Cu at 2.527, 6 Cu at 2.664", "bader_charge_e": 1.46, "expansion_along_the_normal_ang": 0.26, "starts_on_the_coarser_mesh": [{"start": "one of the search's", "ended": "as the one given"}], "structure": {"cell_ang": [[5.053, 0.0, 0.0], [2.527, 4.376, 0.0], [-2.527, -1.459, 14.704]], "atoms_ang": ["Cu 1.263 0.729 1.050", "Cu 2.519 1.454 3.193", "Cu 3.790 2.188 5.259", "Cu 5.048 2.915 7.331", "Cu 6.317 3.647 9.356", "Cu 7.559 4.364 11.441", "Cu 2.506 2.930 1.163", "Cu 3.790 3.656 3.193", "Cu 5.048 4.379 5.273", "Cu 6.317 5.112 7.331", "Cu 7.573 5.840 9.411", "Cu 8.844 6.589 11.441", "Cu 10.107 7.294 13.654", "Cu 3.790 0.705 1.163", "Cu 5.061 1.454 3.193", "Cu 6.317 2.182 5.273", "Cu 7.585 2.915 7.331", "Cu 8.844 3.638 9.411", "Cu 10.128 4.364 11.441", "Cu 11.370 5.106 13.654", "Cu 5.074 2.930 1.163", "Cu 6.317 3.647 3.248", "Cu 7.585 4.379 5.273", "Cu 8.844 5.106 7.345", "Cu 10.114 5.840 9.411", "Cu 11.370 6.565 11.554", "Cu 12.634 7.294 13.654", "Hf 8.844 5.106 13.654"]}}, "guest_on_a_face_r2SCAN": {"face": "upper", "height_over_the_host's_outermost_atom_ang": 0.52, "neighbours_ang": "6 Cu at 2.580, 3 Cu at 2.902", "bader_charge_e": 1.38, "work_function_eV": {"upper_face": 3.5, "lower_face": 4.85}, "starts_on_the_coarser_mesh": [{"start": "one of the search's", "ended": "as the one given"}], "structure": {"cell_ang": [[5.053, 0.0, 0.0], [2.527, 4.376, 0.0], [0.0, 0.0, 24.9]], "atoms_ang": ["Cu 1.263 0.728 6.296", "Cu 2.527 1.458 8.340", "Cu 3.790 2.187 10.386", "Cu 5.053 2.916 12.439", "Cu 6.317 3.646 14.516", "Cu 7.601 4.387 16.575", "Cu 2.526 2.917 6.297", "Cu 3.790 3.646 8.340", "Cu 5.055 4.374 10.387", "Cu 6.317 5.105 12.439", "Cu 7.581 5.833 14.494", "Cu 8.844 6.540 16.575", "Cu 10.114 7.289 18.577", "Cu 3.790 0.728 6.297", "Cu 5.053 1.458 8.340", "Cu 6.317 2.189 10.387", "Cu 7.580 2.916 12.439", "Cu 8.844 3.647 14.494", "Cu 10.086 4.387 16.575", "Cu 11.370 5.113 18.577", "Cu 5.054 2.917 6.297", "Cu 6.317 3.646 8.338", "Cu 7.579 4.374 10.387", "Cu 8.844 5.105 12.439", "Cu 10.106 5.833 14.494", "Cu 11.370 6.563 16.520", "Cu 12.626 7.289 18.577", "Hf 8.844 5.105 19.098"]}}, "clean_slab_r2SCAN": {"work_function_eV": 4.85, "largest_move_from_the_crystal's_sites_ang": 0.03}, "rigid_opening_with_guests_r2SCAN": {"columns": ["opening_ang", "energy_J_per_m2", "traction_GPa"], "rows": ["0 | 0.0 | 0.34", "0.25 | 0.259 | 17.1", "0.45 | 0.647 | 20.7", "0.5 | 0.751 | 20.8", "0.65 | 1.058 | 20.0", "0.9 | 1.525 | 17.0", "1.4 | 2.197 | 10.1", "2.2 | 2.707 | 3.5", "apart | 2.956 | –"]}, "rigid_opening_clean_r2SCAN": {"columns": ["opening_ang", "energy_J_per_m2", "traction_GPa"], "rows": ["0 | 0.0 | -0.19", "0.25 | 0.274 | 18.7", "0.45 | 0.694 | 22.2", "0.65 | 1.133 | 21.2", "0.9 | 1.622 | 17.8", "1.4 | 2.318 | 10.5", "2.2 | 2.866 | 4.09", "apart | 3.148 | –"]}, "run_times": ["r²SCAN relaxation of the crystal, in VASP (1 atoms): 227 s on 16 vCPUs (AMD EPYC).", "a search of cuts and their faces on the learned potential PET-MAD (7 atoms): 66 s on 16 vCPUs (Intel Xeon).", "r²SCAN relaxation of a slab, in VASP (7 atoms): 104 s on 16 vCPUs (AMD EPYC).", "r²SCAN relaxation of a slab, from a shake, in VASP (7 atoms): 236 s on 16 vCPUs (AMD EPYC).", "a search of faces in a wider cell on the learned potential PET-MAD (28 atoms): 185 s on 16 vCPUs (AMD EPYC).", "r²SCAN relaxation of a slab, in VASP, 2 runs (28 atoms): 208 to 577 s each on 32 vCPUs (AMD EPYC).", "r²SCAN relaxation of a slab, from a shake, in VASP (28 atoms): 1,334 s on 32 vCPUs (AMD EPYC).", "a search of a guest's sites on the learned potential PET-MAD (28 atoms): 115 s on 16 vCPUs (AMD EPYC).", "r²SCAN single point of the closed cell, in VASP, 3 runs (28 atoms): 262 to 1,053 s each on 32 vCPUs (AMD EPYC, Intel Xeon).", "r²SCAN single point of a slab, in VASP, 4 runs (28 atoms): 342 to 1,910 s each on 32 vCPUs (AMD EPYC).", "r²SCAN single point of a partly opened cut, in VASP, 13 runs (28 atoms): 322 to 793 s each on 32 vCPUs (AMD EPYC, Intel Xeon).", "PBEsol relaxation of the crystal, in VASP (1 atoms): 38 s on 16 vCPUs (AMD EPYC).", "PBEsol single point of the closed cell, in VASP, 2 runs (28 atoms): 448 to 480 s each on 32 vCPUs (AMD EPYC, Intel Xeon).", "PBEsol single point of a slab, in VASP, 4 runs (28 atoms): 281 to 453 s each on 32 vCPUs (AMD EPYC).", "PBEsol single point of a partly opened cut, in VASP, 2 runs (28 atoms): 206 to 288 s each on 32 vCPUs (AMD EPYC).", "RPBE relaxation of the crystal, in VASP (1 atoms): 43 s on 16 vCPUs (AMD EPYC).", "RPBE single point of the closed cell, in VASP, 2 runs (28 atoms): 441 to 573 s each on 32 vCPUs (AMD EPYC).", "RPBE single point of a slab, in VASP, 4 runs (28 atoms): 289 to 714 s each on 32 vCPUs (AMD EPYC, Intel Xeon).", "RPBE single point of a partly opened cut, in VASP, 2 runs (28 atoms): 268 to 327 s each on 32 vCPUs (AMD EPYC, Intel Xeon).", "r²SCAN+rVV10 single point of the closed cell, in VASP, 2 runs (28 atoms): 861 to 982 s each on 32 vCPUs (AMD EPYC).", "r²SCAN+rVV10 single point of a slab, in VASP, 4 runs (28 atoms): 476 to 1,406 s each on 32 vCPUs (AMD EPYC, Intel Xeon).", "r²SCAN+rVV10 single point of a partly opened cut, in VASP, 2 runs (28 atoms): 475 to 774 s each on 32 vCPUs (AMD EPYC).", "r²SCAN trial of moments, in VASP, 2 runs (28 atoms): 649 to 781 s each on 32 vCPUs (AMD EPYC, Intel Xeon).", "r²SCAN relaxation of the crystal with its guest, in VASP (28 atoms): 1,028 s on 32 vCPUs (AMD EPYC)."]}